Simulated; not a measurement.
{"series": "The 180° wall on (010), with the tetragonal pattern reversed and the polar layers in register, which is locally Pbca, moving so that the threefold oxygens pass through the cations' plane, into the next tetrahedron along c, with F in place of O, with a charge of +1, at (0.25, 0.75, 0.25) of the non-polar parent's cell, in a supercell of 168 sites", "what_changes": "the crystal", "about": "These values are gathered from the members' own records, and the series may have further members that aren't given here. A pair of members is compared in the methods that have both. The methods disagree on it if two put it in opposite orders, each by more than any stated margin, and it's otherwise too close to tell if one is within that margin. Signs are counted likewise. A percentage is null where the mean size is within the margin. Agreement between methods doesn't show that they're right.", "quantities": [{"quantity": "the defect's binding energy to the wall, in eV", "methods_and_checks": ["Plane-wave PAW DFT at 0 K in the DFT code. The structures are r²SCAN+rVV10's, and the other methods are single points on those, scaled to their own lattices. No measured binding energy was found. In cells of 1.5 to 2.25 times the area, those of 54 cases in wurtzites changed on average by 7% of their mean size (one more took another form), three in PbTiO₃ by 27% and nine in HfO₂ by 23%."], "members": [{"member": "HfO₂", "r²SCAN+rVV10": 0.0, "r²SCAN": 0.001, "PBEsol": 0.001, "LDA": 0.001, "HSE06": 0.001}, {"member": "Hf₀.₅Zr₀.₅O₂ (ordered, in planes that alternate along c)", "r²SCAN+rVV10": 0.004, "r²SCAN": 0.004, "PBEsol": 0.004, "LDA": 0.005, "HSE06": 0.001}], "agreement": {"margin": 0.02, "all methods": {"on_each_member's_sign": {"agree": 0, "disagree": 0, "too_close_to_tell": 2}, "on_each_pair's_order": {"agree": 0, "disagree": 0, "too_close_to_tell": 1}}, "r²SCAN against r²SCAN+rVV10": {"on_each_member's_sign": {"agree": 0, "disagree": 0, "too_close_to_tell": 2}, "on_each_pair's_order": {"agree": 0, "disagree": 0, "too_close_to_tell": 1}, "mean_difference": 0.0005, "mean_absolute_difference_as_percent_of_the_mean_size": null, "mean_absolute_difference_in_changes_between_members_as_percent_of_their_mean_size": null}, "PBEsol against r²SCAN+rVV10": {"on_each_member's_sign": {"agree": 0, "disagree": 0, "too_close_to_tell": 2}, "on_each_pair's_order": {"agree": 0, "disagree": 0, "too_close_to_tell": 1}, "mean_difference": 0.0005, "mean_absolute_difference_as_percent_of_the_mean_size": null, "mean_absolute_difference_in_changes_between_members_as_percent_of_their_mean_size": null}, "LDA against r²SCAN+rVV10": {"on_each_member's_sign": {"agree": 0, "disagree": 0, "too_close_to_tell": 2}, "on_each_pair's_order": {"agree": 0, "disagree": 0, "too_close_to_tell": 1}, "mean_difference": 0.001, "mean_absolute_difference_as_percent_of_the_mean_size": null, "mean_absolute_difference_in_changes_between_members_as_percent_of_their_mean_size": null}, "HSE06 against r²SCAN+rVV10": {"on_each_member's_sign": {"agree": 0, "disagree": 0, "too_close_to_tell": 2}, "on_each_pair's_order": {"agree": 0, "disagree": 0, "too_close_to_tell": 1}, "mean_difference": -0.001, "mean_absolute_difference_as_percent_of_the_mean_size": null, "mean_absolute_difference_in_changes_between_members_as_percent_of_their_mean_size": null}}}, {"quantity": "the barrier of the step through the defect, as the mean of its two directions, less the clean wall's, in eV", "methods_and_checks": ["Plane-wave PAW DFT at 0 K in the DFT code. The structures are r²SCAN+rVV10's, and the other methods are single points on those, scaled to their own lattices. These barriers are for a periodic cell, and none has been checked against a measurement. In AlN eight defects' effects on one changed by 100% of their mean size, on average, in a cell of twice the area."], "members": [{"member": "HfO₂", "note": "Switching carries the defect along, and a wall that leaves it behind wasn't calculated.", "r²SCAN+rVV10": 0.065, "r²SCAN": 0.062, "PBEsol": 0.064, "LDA": 0.068, "HSE06": 0.063}, {"member": "Hf₀.₅Zr₀.₅O₂ (ordered, in planes that alternate along c)", "note": "Switching carries the defect along, and a wall that leaves it behind wasn't calculated.", "r²SCAN+rVV10": 0.067, "r²SCAN": 0.065, "PBEsol": 0.067, "LDA": 0.072, "HSE06": 0.066}], "agreement": {"margin": 0.02, "all methods": {"on_each_member's_sign": {"agree": 2, "disagree": 0}, "on_each_pair's_order": {"agree": 0, "disagree": 0, "too_close_to_tell": 1}}, "r²SCAN against r²SCAN+rVV10": {"on_each_member's_sign": {"agree": 2, "disagree": 0}, "on_each_pair's_order": {"agree": 0, "disagree": 0, "too_close_to_tell": 1}, "mean_difference": -0.0025, "mean_absolute_difference_as_percent_of_the_mean_size": 3.8, "mean_absolute_difference_in_changes_between_members_as_percent_of_their_mean_size": null}, "PBEsol against r²SCAN+rVV10": {"on_each_member's_sign": {"agree": 2, "disagree": 0}, "on_each_pair's_order": {"agree": 0, "disagree": 0, "too_close_to_tell": 1}, "mean_difference": -0.0005, "mean_absolute_difference_as_percent_of_the_mean_size": 0.8, "mean_absolute_difference_in_changes_between_members_as_percent_of_their_mean_size": null}, "LDA against r²SCAN+rVV10": {"on_each_member's_sign": {"agree": 2, "disagree": 0}, "on_each_pair's_order": {"agree": 0, "disagree": 0, "too_close_to_tell": 1}, "mean_difference": 0.004, "mean_absolute_difference_as_percent_of_the_mean_size": 6.1, "mean_absolute_difference_in_changes_between_members_as_percent_of_their_mean_size": null}, "HSE06 against r²SCAN+rVV10": {"on_each_member's_sign": {"agree": 2, "disagree": 0}, "on_each_pair's_order": {"agree": 0, "disagree": 0, "too_close_to_tell": 1}, "mean_difference": -0.0015, "mean_absolute_difference_as_percent_of_the_mean_size": 2.3, "mean_absolute_difference_in_changes_between_members_as_percent_of_their_mean_size": null}}}, {"quantity": "the highest climb to pass the defect, in the harder direction, less the clean wall's barrier, in eV", "methods_and_checks": ["Plane-wave PAW DFT at 0 K in the DFT code. The structures are r²SCAN+rVV10's, and the other methods are single points on those, scaled to their own lattices. These barriers are for a periodic cell, and none has been checked against a measurement. In AlN eight defects' effects on one changed by 100% of their mean size, on average, in a cell of twice the area."], "members": [{"member": "HfO₂", "note": "Switching carries the defect along, and a wall that leaves it behind wasn't calculated.", "r²SCAN+rVV10": 0.118, "r²SCAN": 0.126, "PBEsol": 0.116, "LDA": 0.111, "HSE06": 0.128}, {"member": "Hf₀.₅Zr₀.₅O₂ (ordered, in planes that alternate along c)", "note": "Switching carries the defect along, and a wall that leaves it behind wasn't calculated.", "r²SCAN+rVV10": 0.109, "r²SCAN": 0.119, "PBEsol": 0.109, "LDA": 0.105, "HSE06": 0.119}], "agreement": {"margin": 0.02, "all methods": {"on_each_member's_sign": {"agree": 2, "disagree": 0}, "on_each_pair's_order": {"agree": 0, "disagree": 0, "too_close_to_tell": 1}}, "r²SCAN against r²SCAN+rVV10": {"on_each_member's_sign": {"agree": 2, "disagree": 0}, "on_each_pair's_order": {"agree": 0, "disagree": 0, "too_close_to_tell": 1}, "mean_difference": 0.009, "mean_absolute_difference_as_percent_of_the_mean_size": 7.9, "mean_absolute_difference_in_changes_between_members_as_percent_of_their_mean_size": null}, "PBEsol against r²SCAN+rVV10": {"on_each_member's_sign": {"agree": 2, "disagree": 0}, "on_each_pair's_order": {"agree": 0, "disagree": 0, "too_close_to_tell": 1}, "mean_difference": -0.001, "mean_absolute_difference_as_percent_of_the_mean_size": 0.9, "mean_absolute_difference_in_changes_between_members_as_percent_of_their_mean_size": null}, "LDA against r²SCAN+rVV10": {"on_each_member's_sign": {"agree": 2, "disagree": 0}, "on_each_pair's_order": {"agree": 0, "disagree": 0, "too_close_to_tell": 1}, "mean_difference": -0.0055, "mean_absolute_difference_as_percent_of_the_mean_size": 4.8, "mean_absolute_difference_in_changes_between_members_as_percent_of_their_mean_size": null}, "HSE06 against r²SCAN+rVV10": {"on_each_member's_sign": {"agree": 2, "disagree": 0}, "on_each_pair's_order": {"agree": 0, "disagree": 0, "too_close_to_tell": 1}, "mean_difference": 0.01, "mean_absolute_difference_as_percent_of_the_mean_size": 8.8, "mean_absolute_difference_in_changes_between_members_as_percent_of_their_mean_size": null}}}]}